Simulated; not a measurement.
{"series": "Adsorption of the compounds M(NMe2)4 on bare β-Si₃N₄(0001)", "what_changes": "the central atom M", "about": "These values are gathered from the members' own records, and the series may have further members that aren't given here. A pair of members is compared in the methods that have both. The methods disagree on it if two put it in opposite orders, each by more than any stated margin, and it's otherwise too close to tell if one is within that margin. Signs are counted likewise. A percentage is null where the mean size is within the margin. Agreement between methods doesn't show that they're right.", "quantities": [{"quantity": "adsorption energy, in eV", "methods_and_checks": ["Plane-wave PAW DFT, with one adsorbate in a periodic slab's cell. A learned potential proposed the poses, r²SCAN+rVV10 relaxed the best, and the other functionals took its lowest structure, which they relaxed again on metals and left as it was elsewhere, so another form may be lower in them. Each value is for the lowest structure found in which the adsorbate stays whole, counted from the clean slab and the free adsorbate, and is negative for binding. A member that reacted in every start, or in effect in its lowest structure, is missing. Reactions weren't searched for and no barrier was calculated, so a member with no remark on a lower product may be only metastable too. Members can also differ in their cell, as each one's coverage shows, and unlike surfaces in their slab's thickness and in how fully they're ended."], "members": [{"member": "Ti(NMe2)4", "note": "0.7 per nm²; Ti bonded to the surface's N at 2.05 Å; counted from a metastable form of the clean slab; the search also met a lower product of a reaction, at -7.00 eV in r²SCAN+rVV10; its class is unchecked against measurements", "r²SCAN+rVV10": -5.85, "rev-vdW-DF2": -5.26, "RPBE-D3": -5.01, "HSE06-D3": -6.16, "ωB97M-V": -5.9}, {"member": "Zr(NMe2)4", "note": "0.7 per nm²; Zr bonded to the surface's N at 2.35 Å, with 1 Zr–N bond much stretched; counted from a metastable form of the clean slab; its class is unchecked against measurements; its own record has a doubt", "r²SCAN+rVV10": -8.83, "rev-vdW-DF2": -8.01, "RPBE-D3": -7.56, "HSE06-D3": -9.22, "ωB97M-V": -9.43}, {"member": "Sn(NMe2)4", "note": "0.7 per nm²; Sn bonded to the surface's N at 2.16 Å; counted from a metastable form of the clean slab; its class is unchecked against measurements", "r²SCAN+rVV10": -6.44, "rev-vdW-DF2": -5.94, "RPBE-D3": -5.62, "HSE06-D3": -6.74, "ωB97M-V": -6.52}, {"member": "Hf(NMe2)4", "note": "0.7 per nm²; Hf bonded to the surface's N at 2.33 Å, with 1 Hf–N bond much stretched; counted from a metastable form of the clean slab; its class is unchecked against measurements; its own record has a doubt", "r²SCAN+rVV10": -8.63, "rev-vdW-DF2": -7.84, "RPBE-D3": -7.41, "HSE06-D3": -9.08, "ωB97M-V": -9.31}], "agreement": {"margin": 0.05, "all methods": {"on_each_member's_sign": {"agree": 4, "disagree": 0}, "on_each_pair's_order": {"agree": 6, "disagree": 0}}, "rev-vdW-DF2 against r²SCAN+rVV10": {"on_each_member's_sign": {"agree": 4, "disagree": 0}, "on_each_pair's_order": {"agree": 6, "disagree": 0}, "mean_difference": 0.675, "mean_absolute_difference_as_percent_of_the_mean_size": 9.1, "mean_absolute_difference_in_changes_between_members_as_percent_of_their_mean_size": 10.4}, "RPBE-D3 against r²SCAN+rVV10": {"on_each_member's_sign": {"agree": 4, "disagree": 0}, "on_each_pair's_order": {"agree": 6, "disagree": 0}, "mean_difference": 1.04, "mean_absolute_difference_as_percent_of_the_mean_size": 13.9, "mean_absolute_difference_in_changes_between_members_as_percent_of_their_mean_size": 15.5}, "HSE06-D3 against r²SCAN+rVV10": {"on_each_member's_sign": {"agree": 4, "disagree": 0}, "on_each_pair's_order": {"agree": 6, "disagree": 0}, "mean_difference": -0.363, "mean_absolute_difference_as_percent_of_the_mean_size": 4.9, "mean_absolute_difference_in_changes_between_members_as_percent_of_their_mean_size": 4.8}, "ωB97M-V against r²SCAN+rVV10": {"on_each_member's_sign": {"agree": 4, "disagree": 0}, "on_each_pair's_order": {"agree": 6, "disagree": 0}, "mean_difference": -0.352, "mean_absolute_difference_as_percent_of_the_mean_size": 4.7, "mean_absolute_difference_in_changes_between_members_as_percent_of_their_mean_size": 21.7}}}]}